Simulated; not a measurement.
{"material": "P-3m1 Pr₂O₂Se(0001) on P2₁ Te₂O₅(001)", "family": "junctions of semiconductors and insulators", "design": {"substrate": "Te2O5", "film": "Pr2O2Se", "fit": 1}, "method": "One abrupt interface between two stoichiometric slabs in vacuum, at 0 K, with the film strained to the substrate. Indices are on the axes of each space group's standard setting. Each crystal was relaxed beforehand in r²SCAN+rVV10 in VASP. The learned potential PET-MAD ranked its faces and endings, and with D3 chose the arrangement, and but for magnetic metals and some other magnets set the film's thinning and inner displacements and each slab's far face, which DFT holds as they are. r²SCAN+rVV10 in our DFT code (PAW, 480 eV, dipole correction) relaxed up to 6 Å on each side of the interface, and the same atoms of each slab alone, for up to three pairs of endings. The values are those of the pair with the highest work of separation less the cost of its two cuts, which is the potential's less what the bare slabs gain in DFT. Band edges are those of the unstrained bulk crystals in HSE06, plus any spin–orbit shift from r²SCAN in VASP, lined up by the atoms' potentials in each slab's middle, and followed to the interface along any field there.", "check_against_measurements": {"summary": "The valence offsets were compared with published measurements on 103 pairs, whatever face was measured, and the conduction offsets on 40, many of them derived from measured gaps. They were 0.91 and 0.93 eV off (root mean square). Half of the valence offsets were within 0.38 eV, but 19 missed by over 1 eV, and the worst by 3.9 eV. Sorted afterwards, those with a face that is said to be made neutral by a partly filled plane, or with a warning of a field, did no better than predicting no change, and those with a gap of over 6 eV were about 1.2 eV off. The work and the dipole are unchecked. About a fifth of the library was added after this comparison: most of its magnets, ordered alloys and semimetals, every crystal of over 24 atoms, and those with Pr, Nd or a noble gas.", "properties": {"valence offset": {"bar": "missed, with a mean error in a change of 0.92 eV, against a bar of 0.35 and 1.76 for predicting no change", "least_change_taken_as_resolved": "0.95 eV"}, "conduction offset": {"bar": "missed, with a mean error in a change of 0.70 eV, against a bar of 0.35 and 1.42 for predicting no change", "least_change_taken_as_resolved": "0.95 eV"}}}, "warnings": ["The 4f electrons of Pr are held in the core, as for a trivalent atom, by pslibrary's PAW files with an added f projector that was set by agreement with VASP.", "In real Pr₂O₂Se, 4f levels can lie inside this gap, which may then be narrower, and neither code has them.", "Nothing tests how far the two crystals would react in time, or whether this interface could be grown. Other faces, endings or oxygen contents can give very different values."], "caution": "Some of these results are doubtful; see the notes after them.", "substrate": {"formula": "Te2O5", "space_group": "P2_1", "lattice_lengths_A": [5.371, 4.681, 7.903], "face": "(001)", "cells_in_the_ending": 1, "outer_planes_before_relaxing": "O, Te at 0.8 Å, O₂ at 2.1 Å, O₂ at 3.0 Å (the cut goes through a plane of O₂, and leaves it partly filled, with O)", "on_the_relaxed_bare_face": "each element's outermost atom lies at a depth of 0.0 Å for O and 0.8 Å for Te", "hse06_gap_eV": 3.33, "r2scan_rvv10_gap_without_spin_orbit_coupling_eV": 2.56, "spin_orbit_coupling_included": true, "bare_ionisation_energy_eV": 8.28, "bare_electron_affinity_eV": 4.94}, "film": {"formula": "Pr2O2Se", "space_group": "P-3m1", "lattice_lengths_A": [4.028, 4.028, 7.082], "face": "(0001)", "cells_in_the_ending": 1, "outer_planes_before_relaxing": "O, Pr at 0.6 Å, Se at 2.7 Å", "on_the_relaxed_bare_face": "each element's outermost atom lies at a depth of 0.0 Å for O, 0.6 Å for Pr and 2.6 Å for Se", "note": "The lattice lengths are the unstrained crystal's, and the bare levels the strained film's.", "hse06_gap_eV": 3.0, "r2scan_rvv10_gap_without_spin_orbit_coupling_eV": 2.47, "spin_orbit_coupling_included": true, "bare_ionisation_energy_eV": 4.83, "bare_electron_affinity_eV": 1.82}, "fit": "7 cells of Pr₂O₂Se(0001) on 4 of Te₂O₅(001), with [1-540] along [100], in 100.6 Å² and 273 atoms; the film is strained by +1.4% and +0.8% in the plane and −0.9% along its normal", "values": {"valence_offset_eV": 2.04, "conduction_offset_eV": 1.7, "work_of_separation_J_per_m2": 0.85, "shortest_distance_across_A": 2.13, "interface_dipole_eV": -1.41, "alignment": "staggered (type II), with the lower conduction edge in Te₂O₅ and the higher valence edge in Pr₂O₂Se"}, "standard_errors": {}, "definitions": {"valence_offset_eV": "The film's valence edge less the substrate's.", "conduction_offset_eV": "The film's conduction edge less the substrate's.", "work_of_separation_J_per_m2": "The energy to part the interface into two relaxed slabs, with the film still strained.", "shortest_distance_across_A": "The shortest distance between an atom of the substrate and one of the film.", "interface_dipole_eV": "How far joining raises the film's levels against the substrate's, from where a common vacuum level puts them."}, "search": ["the learned potential PET-MAD, with D3's dispersion, relaxed 32 placings, and has a work of separation of 0.98 J/m² for this one", "Te₂O₅ ends, before relaxing and in one cell of its face, in O, Te at 0.8 Å, O₂ at 2.1 Å, O₂ at 3.0 Å (the cut goes through a plane of O₂, and leaves it partly filled, with O)", "Pr₂O₂Se ends, before relaxing and in one cell of its face, in O, Pr at 0.6 Å, Se at 2.7 Å", "the potential has no spin, and was given La in place of Pr"], "other_endings": [], "bonding": "shortest distance across 2.13 Å (O–Te, the film's atom first); contacts within 1.17 times their covalent radii and 0.7 Å of both atoms' shortest: O–Te 3.0 per nm² at 2.13–2.27 Å, Pr–O 5.0 per nm² at 2.35–2.72 Å, Pr–Te 1.0 per nm² at 3.37 Å", "structure": {"cell_A": [[0.0, 10.741, 0.0], [-9.362, -5.371, 0.0], [0.0, 0.0, 57.6]], "symbols": "O Te O O O O Te Te O O O O Te O O Te O O O O Te Te O O O O Te O O Te O O O O Te Te O O O O Te O O Te O O O O Te Te O O O O Te O O Te O O O O Te Te O O O O Te O O Te O O O O Te Te O O O O Te O O Te O O O O Te Te O O O O Te O O Te O O O O Te Te O O O O Te O O Te O O O O Te Te O O O O Te O O Te O O O O Te Te O O O O Te O O Te O O O O Te Te O O O O Te O O Te O O O O Te Te O O O O Te O O Pr Se Pr O O Pr Se Pr O O Pr Se Pr O O Pr Se Pr O O Pr Se Pr O O Pr Se Pr O O Pr Se Pr O O Pr Se Pr O O Pr Se Pr O O Pr Se Pr O O Pr Se Pr O O Pr Se Pr O O Pr Se Pr O O Pr Se Pr O O Pr Se Pr O O Pr Se Pr O O Pr Se Pr O O Pr Se Pr O O Pr Se Pr O O Pr Se Pr O O Pr Se Pr O", "substrate_atoms": 168, "positions_from_the_learned_potential_A": [[-2.92, 0.84, 6.79], [-4.41, 1.3, 7.68], [-3.73, 2.68, 8.9], [-4.26, 5.3, 9.06], [-1.68, 1.24, 9.87], [-1.61, 3.91, 9.91], [-2.85, 2.62, 10.59], [-0.53, 5.28, 10.74], [-3.95, 3.98, 11.41], [-4.0, 1.3, 11.43], [-1.89, 2.54, 12.25], [-1.36, 5.24, 12.43], [-2.33, 1.25, 13.61], [-0.69, 1.57, 14.44], [-3.03, 2.97, 14.54], [-4.67, 3.29, 15.38], [-3.7, 4.67, 16.56], [-4.24, 2.01, 16.74], [-1.62, 3.3, 17.54], [-1.63, 0.62, 17.58], [-2.85, 4.66, 18.21], [-0.5, 1.94, 18.4], [-3.97, 0.62, 19.03], [-3.96, 3.31, 19.07], [-1.9, 4.59, 19.87], [-1.36, 1.94, 20.06], [-2.33, 3.32, 21.24], [-0.69, 3.63, 22.07], [-3.03, 5.04, 22.17], [-4.67, 5.35, 23.0], [-3.74, 1.35, 24.28], [-4.24, 4.06, 24.39], [-1.72, 5.28, 25.26], [-1.59, 2.57, 25.21], [-2.87, 1.3, 25.95], [-0.53, 3.95, 26.02], [-3.91, 2.73, 26.76], [-4.08, 0.02, 26.82], [-1.87, 1.23, 27.56], [-1.38, 3.86, 27.73], [-1.99, -0.15, 29.04], [-0.38, 0.53, 29.62], [-2.92, 6.21, 6.79], [-4.41, 6.67, 7.68], [-3.73, 8.05, 8.9], [-4.26, -0.07, 9.06], [-1.68, 6.61, 9.87], [-1.61, 9.28, 9.91], [-2.85, 7.99, 10.59], [-0.53, -0.09, 10.74], [-3.95, -1.39, 11.41], [-4.0, 6.67, 11.43], [-1.89, 7.91, 12.25], [-1.36, -0.13, 12.43], [-2.33, 6.62, 13.61], [-0.69, 6.94, 14.44], [-3.03, 8.34, 14.54], [-4.67, -2.08, 15.38], [-3.7, -0.7, 16.56], [-4.24, 7.38, 16.74], [-1.62, 8.67, 17.54], [-1.63, 5.99, 17.58], [-2.85, -0.71, 18.21], [-0.5, 7.31, 18.4], [-3.97, 5.99, 19.03], [-3.96, -2.06, 19.07], [-1.9, -0.78, 19.87], [-1.36, 7.31, 20.06], [-2.33, 8.69, 21.24], [-0.69, 9.0, 22.07], [-3.03, -0.33, 22.17], [-4.67, -0.02, 23.0], [-3.73, 6.74, 24.27], [-4.25, -1.3, 24.4], [-1.74, -0.14, 25.24], [-1.56, 7.93, 25.34], [-2.89, 6.69, 25.94], [-0.51, 9.37, 26.07], [-3.93, 8.1, 26.77], [-4.07, 5.38, 26.79], [-2.02, 6.61, 27.7], [-1.34, 9.22, 27.84], [-2.33, 5.11, 28.87], [-0.83, 5.56, 29.85], [-7.6, 6.21, 6.79], [-9.09, -4.07, 7.68], [-8.41, -2.69, 8.9], [-8.94, -0.07, 9.06], [-6.36, 6.61, 9.87], [-6.29, -1.46, 9.91], [-7.53, -2.75, 10.59], [-5.21, -0.09, 10.74], [-8.63, -1.39, 11.41], [-8.69, -4.07, 11.43], [-6.57, -2.83, 12.25], [-6.04, -0.13, 12.43], [-7.01, 6.62, 13.61], [-5.37, 6.94, 14.44], [-7.71, -2.4, 14.54], [-9.35, -2.08, 15.38], [-8.38, -0.7, 16.56], [-8.92, -3.36, 16.74], [-6.3, -2.07, 17.54], [-6.31, 5.99, 17.58], [-7.53, -0.71, 18.21], [-5.19, 7.31, 18.4], [-8.65, -4.75, 19.03], [-8.64, -2.06, 19.07], [-6.58, -0.78, 19.87], [-6.04, -3.43, 20.06], [-7.01, -2.05, 21.24], [-5.37, -1.74, 22.07], [-7.71, -0.33, 22.17], [-9.35, -0.02, 23.0], [-8.4, -3.99, 24.23], [-8.91, -1.29, 24.39], [-6.42, -0.1, 25.3], [-6.26, -2.76, 25.25], [-7.55, -4.04, 25.89], [-5.18, -1.38, 26.07], [-8.59, -2.63, 26.72], [-8.72, 5.4, 26.78], [-6.59, 6.68, 27.55], [-6.01, -1.45, 27.84], [-6.83, 5.28, 28.89], [-5.23, 5.86, 29.61], [-7.6, 0.84, 6.79], [-9.09, 1.3, 7.68], [-8.41, 2.68, 8.9], [-8.94, 5.3, 9.06], [-6.36, 1.24, 9.87], [-6.29, 3.91, 9.91], [-7.53, 2.62, 10.59], [-5.21, 5.28, 10.74], [-8.63, 3.98, 11.41], [-8.69, 1.3, 11.43], [-6.57, 2.54, 12.25], [-6.04, 5.24, 12.43], [-7.01, 1.25, 13.61], [-5.37, 1.57, 14.44], [-7.71, 2.97, 14.54], [-9.35, 3.29, 15.38], [-8.38, 4.67, 16.56], [-8.92, 2.01, 16.74], [-6.3, 3.3, 17.54], [-6.31, 0.62, 17.58], [-7.53, 4.66, 18.21], [-5.19, 1.94, 18.4], [-8.65, 0.62, 19.03], [-8.64, 3.31, 19.07], [-6.58, 4.59, 19.87], [-6.04, 1.94, 20.06], [-7.01, 3.32, 21.24], [-5.37, 3.63, 22.07], [-7.71, 5.04, 22.17], [-9.35, 5.35, 23.0], [-8.42, 1.38, 24.25], [-8.93, 4.07, 24.4], [-6.39, 5.26, 25.23], [-6.25, 2.55, 25.3], [-7.59, 1.33, 25.92], [-5.19, 3.97, 26.05], [-8.6, 2.74, 26.76], [-8.77, 0.01, 26.78], [-6.73, 1.26, 27.71], [-6.06, 3.88, 27.76], [-7.12, -0.24, 28.82], [-5.93, 0.36, 30.13], [-1.23, 7.16, 50.81], [-8.37, 1.02, 50.26], [-8.81, 3.32, 48.19], [-1.24, 7.16, 46.11], [-8.37, 1.02, 45.51], [-1.24, 7.16, 43.74], [-8.37, 1.02, 43.14], [-8.82, 3.32, 41.11], [-1.24, 7.16, 39.09], [-8.37, 1.02, 38.49], [-1.24, 7.16, 36.72], [-8.37, 1.04, 36.05], [-8.83, 3.33, 34.01], [-1.19, 7.09, 31.75], [-8.32, 1.1, 31.56], [-7.92, -1.28, 50.81], [-5.69, -2.05, 50.26], [-6.14, 0.26, 48.19], [-7.92, -1.28, 46.11], [-5.7, -2.05, 45.51], [-7.92, -1.28, 43.74], [-5.69, -2.05, 43.14], [-6.14, 0.25, 41.11], [-7.92, -1.28, 39.09], [-5.7, -2.05, 38.49], [-7.92, -1.28, 36.72], [-5.69, -2.05, 36.05], [-6.13, 0.27, 34.05], [-7.97, -1.26, 32.02], [-5.83, -2.15, 31.5], [-2.57, 3.32, 50.81], [-0.34, 2.55, 50.26], [-0.79, 4.86, 48.19], [-2.58, 3.32, 46.11], [-0.35, 2.56, 45.51], [-2.57, 3.32, 43.74], [-0.34, 2.55, 43.14], [-0.79, 4.86, 41.11], [-2.58, 3.32, 39.09], [-0.35, 2.56, 38.49], [-2.57, 3.32, 36.72], [-0.35, 2.55, 36.06], [-0.8, 4.91, 34.1], [-2.52, 3.32, 32.08], [-0.3, 2.63, 31.63], [-5.25, 6.39, 50.81], [-3.02, 5.62, 50.26], [-3.47, 7.93, 48.19], [-5.25, 6.39, 46.11], [-3.02, 5.63, 45.51], [-5.25, 6.39, 43.74], [-3.02, 5.62, 43.14], [-3.47, 7.93, 41.11], [-5.25, 6.39, 39.09], [-3.02, 5.63, 38.49], [-5.25, 6.39, 36.72], [-3.03, 5.64, 36.05], [-3.44, 7.97, 34.0], [-5.22, 6.37, 31.92], [-3.02, 5.61, 31.48], [-9.26, -5.12, 50.81], [-7.03, 4.85, 50.26], [-7.48, -3.58, 48.19], [-9.26, -5.12, 46.11], [-7.03, 4.86, 45.51], [-9.26, -5.12, 43.74], [-7.03, 4.86, 43.14], [-7.48, -3.58, 41.11], [-9.26, -5.12, 39.09], [-7.03, 4.86, 38.49], [-9.26, -5.12, 36.72], [-7.05, 4.85, 36.05], [-7.48, -3.6, 34.08], [-9.26, -5.05, 31.91], [-7.13, 4.75, 31.31], [-3.91, -0.52, 50.81], [-1.68, 9.46, 50.26], [-2.13, 1.02, 48.19], [-3.91, -0.51, 46.11], [-1.68, 9.46, 45.51], [-3.91, -0.52, 43.74], [-1.68, 9.46, 43.14], [-2.13, 1.02, 41.11], [-3.91, -0.51, 39.09], [-1.68, 9.46, 38.49], [-3.91, -0.52, 36.72], [-1.68, 9.45, 36.04], [-2.15, 0.96, 34.04], [-4.18, -0.5, 31.74], [-1.91, 9.4, 30.9], [-6.58, 2.55, 50.81], [-4.35, 1.79, 50.26], [-4.8, 4.09, 48.19], [-6.59, 2.56, 46.11], [-4.36, 1.79, 45.51], [-6.58, 2.55, 43.74], [-4.36, 1.79, 43.14], [-4.8, 4.09, 41.11], [-6.59, 2.56, 39.09], [-4.36, 1.79, 38.49], [-6.58, 2.55, 36.72], [-4.35, 1.79, 36.06], [-4.83, 4.07, 34.06], [-6.51, 2.45, 31.81], [-4.18, 1.87, 31.51]], "relaxed_positions_A": [[-2.92, 0.84, 6.79], [-4.41, 1.3, 7.68], [-3.73, 2.68, 8.9], [-4.26, 5.3, 9.06], [-1.68, 1.24, 9.87], [-1.61, 3.91, 9.91], [-2.85, 2.62, 10.59], [-0.53, 5.28, 10.74], [-3.95, 3.98, 11.41], [-4.0, 1.3, 11.43], [-1.89, 2.54, 12.25], [-1.36, 5.24, 12.43], [-2.33, 1.25, 13.61], [-0.69, 1.57, 14.44], [-3.03, 2.97, 14.54], [-4.67, 3.29, 15.38], [-3.7, 4.67, 16.56], [-4.24, 2.01, 16.74], [-1.62, 3.3, 17.54], [-1.63, 0.62, 17.58], [-2.85, 4.66, 18.21], [-0.5, 1.94, 18.4], [-3.97, 0.62, 19.03], [-3.96, 3.31, 19.07], [-1.9, 4.59, 19.87], [-1.36, 1.94, 20.06], [-2.33, 3.32, 21.24], [-0.69, 3.63, 22.07], [-3.03, 5.04, 22.17], [-4.67, 5.35, 23.0], [-3.73, 1.33, 24.24], [-4.26, 4.04, 24.35], [-1.66, 5.35, 25.24], [-1.67, 2.65, 25.16], [-2.86, 1.31, 25.91], [-0.55, 3.95, 26.02], [-4.0, 2.66, 26.69], [-4.01, -0.03, 26.74], [-1.87, 1.25, 27.5], [-1.42, 3.91, 27.66], [-1.91, -0.13, 29.01], [-0.27, 0.52, 29.49], [-2.92, 6.21, 6.79], [-4.41, 6.67, 7.68], [-3.73, 8.05, 8.9], [-4.26, -0.07, 9.06], [-1.68, 6.61, 9.87], [-1.61, 9.28, 9.91], [-2.85, 7.99, 10.59], [-0.53, -0.09, 10.74], [-3.95, -1.39, 11.41], [-4.0, 6.67, 11.43], [-1.89, 7.91, 12.25], [-1.36, -0.13, 12.43], [-2.33, 6.62, 13.61], [-0.69, 6.94, 14.44], [-3.03, 8.34, 14.54], [-4.67, -2.08, 15.38], [-3.7, -0.7, 16.56], [-4.24, 7.38, 16.74], [-1.62, 8.67, 17.54], [-1.63, 5.99, 17.58], [-2.85, -0.71, 18.21], [-0.5, 7.31, 18.4], [-3.97, 5.99, 19.03], [-3.96, -2.06, 19.07], [-1.9, -0.78, 19.87], [-1.36, 7.31, 20.06], [-2.33, 8.69, 21.24], [-0.69, 9.0, 22.07], [-3.03, -0.33, 22.17], [-4.67, -0.02, 23.0], [-3.72, 6.71, 24.25], [-4.26, -1.31, 24.36], [-1.67, -0.08, 25.17], [-1.65, 8.01, 25.29], [-2.9, 6.69, 25.93], [-0.51, 9.37, 26.02], [-4.02, 8.04, 26.7], [-4.03, 5.33, 26.71], [-2.11, 6.65, 27.7], [-1.34, 9.27, 27.75], [-2.34, 5.16, 28.94], [-0.71, 5.6, 29.69], [-7.6, 6.21, 6.79], [-9.09, -4.07, 7.68], [-8.41, -2.69, 8.9], [-8.94, -0.07, 9.06], [-6.36, 6.61, 9.87], [-6.29, -1.46, 9.91], [-7.53, -2.75, 10.59], [-5.21, -0.09, 10.74], [-8.63, -1.39, 11.41], [-8.69, -4.07, 11.43], [-6.57, -2.83, 12.25], [-6.04, -0.13, 12.43], [-7.01, 6.62, 13.61], [-5.37, 6.94, 14.44], [-7.71, -2.4, 14.54], [-9.35, -2.08, 15.38], [-8.38, -0.7, 16.56], [-8.92, -3.36, 16.74], [-6.3, -2.07, 17.54], [-6.31, 5.99, 17.58], [-7.53, -0.71, 18.21], [-5.19, 7.31, 18.4], [-8.65, -4.75, 19.03], [-8.64, -2.06, 19.07], [-6.58, -0.78, 19.87], [-6.04, -3.43, 20.06], [-7.01, -2.05, 21.24], [-5.37, -1.74, 22.07], [-7.71, -0.33, 22.17], [-9.35, -0.02, 23.0], [-8.39, -4.01, 24.18], [-8.95, -1.3, 24.37], [-6.35, -0.02, 25.24], [-6.34, -2.67, 25.17], [-7.54, -4.03, 25.84], [-5.19, -1.38, 26.02], [-8.66, -2.69, 26.66], [-8.67, 5.35, 26.68], [-6.57, 6.72, 27.45], [-6.04, -1.4, 27.74], [-6.79, 5.35, 28.87], [-5.15, 5.95, 29.45], [-7.6, 0.84, 6.79], [-9.09, 1.3, 7.68], [-8.41, 2.68, 8.9], [-8.94, 5.3, 9.06], [-6.36, 1.24, 9.87], [-6.29, 3.91, 9.91], [-7.53, 2.62, 10.59], [-5.21, 5.28, 10.74], [-8.63, 3.98, 11.41], [-8.69, 1.3, 11.43], [-6.57, 2.54, 12.25], [-6.04, 5.24, 12.43], [-7.01, 1.25, 13.61], [-5.37, 1.57, 14.44], [-7.71, 2.97, 14.54], [-9.35, 3.29, 15.38], [-8.38, 4.67, 16.56], [-8.92, 2.01, 16.74], [-6.3, 3.3, 17.54], [-6.31, 0.62, 17.58], [-7.53, 4.66, 18.21], [-5.19, 1.94, 18.4], [-8.65, 0.62, 19.03], [-8.64, 3.31, 19.07], [-6.58, 4.59, 19.87], [-6.04, 1.94, 20.06], [-7.01, 3.32, 21.24], [-5.37, 3.63, 22.07], [-7.71, 5.04, 22.17], [-9.35, 5.35, 23.0], [-8.41, 1.35, 24.22], [-8.94, 4.05, 24.36], [-6.34, 5.31, 25.16], [-6.35, 2.63, 25.25], [-7.59, 1.32, 25.89], [-5.21, 3.97, 26.01], [-8.68, 2.68, 26.7], [-8.69, -0.04, 26.72], [-6.73, 1.31, 27.65], [-6.06, 3.92, 27.71], [-7.0, -0.15, 28.85], [-5.64, 0.47, 29.94], [-1.11, 7.17, 50.5], [-8.24, 1.03, 49.96], [-8.69, 3.34, 47.88], [-1.11, 7.17, 45.8], [-8.24, 1.04, 45.2], [-1.11, 7.17, 43.43], [-8.24, 1.03, 42.83], [-8.69, 3.34, 40.81], [-1.11, 7.17, 38.79], [-8.24, 1.04, 38.18], [-1.11, 7.17, 36.41], [-8.24, 1.05, 35.82], [-8.68, 3.33, 33.72], [-0.98, 7.11, 31.56], [-8.1, 1.05, 31.24], [-7.79, -1.27, 50.5], [-5.56, -2.04, 49.96], [-6.01, 0.27, 47.88], [-7.8, -1.27, 45.8], [-5.57, -2.03, 45.2], [-7.79, -1.27, 43.43], [-5.57, -2.04, 42.83], [-6.01, 0.27, 40.81], [-7.8, -1.27, 38.79], [-5.57, -2.03, 38.18], [-7.79, -1.27, 36.41], [-5.55, -2.04, 35.81], [-6.01, 0.28, 33.82], [-7.86, -1.28, 31.91], [-5.74, -2.1, 31.27], [-2.44, 3.33, 50.5], [-0.21, 2.57, 49.96], [-0.66, 4.87, 47.88], [-2.45, 3.34, 45.8], [-0.22, 2.57, 45.2], [-2.45, 3.33, 43.43], [-0.22, 2.57, 42.83], [-0.66, 4.87, 40.81], [-2.45, 3.34, 38.79], [-0.22, 2.57, 38.18], [-2.45, 3.33, 36.41], [-0.22, 2.56, 35.81], [-0.67, 4.96, 33.84], [-2.38, 3.31, 31.95], [-0.21, 2.62, 31.45], [-5.12, 6.4, 50.5], [-2.89, 5.64, 49.96], [-3.34, 7.94, 47.88], [-5.12, 6.41, 45.8], [-2.89, 5.64, 45.2], [-5.12, 6.4, 43.43], [-2.89, 5.64, 42.83], [-3.34, 7.94, 40.81], [-5.12, 6.41, 38.79], [-2.89, 5.64, 38.18], [-5.12, 6.4, 36.41], [-2.9, 5.65, 35.81], [-3.29, 7.97, 33.7], [-5.1, 6.44, 31.74], [-2.89, 5.66, 31.09], [-9.13, -5.11, 50.5], [-6.9, 4.87, 49.96], [-7.35, -3.57, 47.88], [-9.13, -5.1, 45.8], [-6.91, 4.87, 45.2], [-9.13, -5.11, 43.43], [-6.9, 4.87, 42.83], [-7.35, -3.57, 40.81], [-9.13, -5.1, 38.79], [-6.91, 4.87, 38.18], [-9.13, -5.11, 36.41], [-6.91, 4.86, 35.8], [-7.34, -3.6, 33.82], [-9.16, -5.03, 31.8], [-6.96, 4.76, 31.03], [-3.78, -0.5, 50.5], [-1.55, 9.47, 49.96], [-2.0, 1.04, 47.88], [-3.79, -0.5, 45.8], [-1.56, 9.48, 45.2], [-3.78, -0.5, 43.43], [-1.56, 9.47, 42.83], [-2.0, 1.03, 40.81], [-3.79, -0.5, 38.79], [-1.56, 9.48, 38.18], [-3.78, -0.5, 36.41], [-1.55, 9.46, 35.8], [-2.02, 0.96, 33.8], [-4.05, -0.48, 31.65], [-1.74, 9.4, 30.76], [-6.46, 2.57, 50.5], [-4.23, 1.8, 49.96], [-4.68, 4.11, 47.88], [-6.46, 2.57, 45.8], [-4.23, 1.8, 45.2], [-6.46, 2.57, 43.43], [-4.23, 1.8, 42.83], [-4.68, 4.1, 40.81], [-6.46, 2.57, 38.79], [-4.23, 1.8, 38.18], [-6.46, 2.57, 36.41], [-4.23, 1.8, 35.81], [-4.69, 4.12, 33.8], [-6.32, 2.46, 31.67], [-4.02, 1.88, 31.36]], "largest_force_eV_per_A": 0.103}, "notes_on_the_results": {"warnings": ["Te₂O₅'s bare levels, and so the dipole, are those of its partly filled plane, and may be far from a real surface's. So may the line-up, where the crystals hardly bond."]}, "run_times": ["structure search with the learned potential PET-MAD and D3 (273 atoms): 1,139 s on 16 vCPUs (AMD EPYC).", "r²SCAN+rVV10 potentials and edges of a bulk crystal in our DFT code, 2 runs (5 to 14 atoms): 7 to 13 s each on 16 vCPUs (AMD EPYC).", "HSE06 band edges of a bulk crystal in our DFT code (14 atoms): 17 s on 16 vCPUs (AMD EPYC).", "HSE06 band edges of a bulk crystal in our DFT code (5 atoms): 22 s on 16 vCPUs (AMD EPYC).", "r²SCAN+rVV10 relaxation of a slab in our DFT code, 3 runs (105 to 273 atoms): 196 to 3,069 s each on 16 vCPUs (AMD EPYC, Intel Xeon).", "r²SCAN+rVV10 single point of a slab in our DFT code, 3 runs (105 to 273 atoms): 25 to 279 s each on 16 vCPUs (AMD EPYC, Intel Xeon)."]}